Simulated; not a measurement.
{"material": "C2/c BiO₂(100) on Pmc2₁ InGaN₂(010) [wurtzite (10-10)]", "family": "junctions of semiconductors and insulators", "design": {"substrate": "InGaN2", "film": "BiO2", "fit": 1}, "method": "One abrupt interface between two stoichiometric slabs in vacuum, at 0 K, with the film strained to the substrate. Indices are on the axes of each space group's standard setting. Each crystal was relaxed beforehand in r²SCAN+rVV10 in VASP. The learned potential PET-MAD ranked its faces and endings, and with D3 chose the arrangement, and but for magnetic metals and some other magnets set the film's thinning and inner displacements and each slab's far face, which DFT holds as they are. r²SCAN+rVV10 in our DFT code (PAW, 480 eV, dipole correction) relaxed up to 6 Å on each side of the interface, and the same atoms of each slab alone, for up to three pairs of endings. The values are those of the pair with the highest work of separation less the cost of its two cuts, which is the potential's less what the bare slabs gain in DFT. Band edges are those of the unstrained bulk crystals in HSE06, plus any spin–orbit shift from r²SCAN in VASP, lined up by the atoms' potentials in each slab's middle, and followed to the interface along any field there.", "check_against_measurements": {"summary": "The valence offsets were compared with published measurements on 103 pairs, whatever face was measured, and the conduction offsets on 40, many of them derived from measured gaps. They were 0.91 and 0.93 eV off (root mean square). Half of the valence offsets were within 0.38 eV, but 19 missed by over 1 eV, and the worst by 3.9 eV. Sorted afterwards, those with a face that is said to be made neutral by a partly filled plane, or with a warning of a field, did no better than predicting no change, and those with a gap of over 6 eV were about 1.2 eV off. The work and the dipole are unchecked. About a fifth of the library was added after this comparison: most of its magnets, ordered alloys and semimetals, every crystal of over 24 atoms, and those with Pr, Nd or a noble gas.", "properties": {"valence offset": {"bar": "missed, with a mean error in a change of 0.92 eV, against a bar of 0.35 and 1.76 for predicting no change", "least_change_taken_as_resolved": "0.95 eV"}, "conduction offset": {"bar": "missed, with a mean error in a change of 0.70 eV, against a bar of 0.35 and 1.42 for predicting no change", "least_change_taken_as_resolved": "0.95 eV"}}}, "known_limit": "Our DFT code often warns that a k-mesh, which is shifted off Γ, lacks the crystal's symmetry. For 107 bulk crystals with that warning, the HSE06 gaps were within 0.1 eV of VASP's. Its effect on the slabs is untested.", "warnings": ["Under this face, InGaN₂'s ordered cell has planes with unlike shares of In and Ga, where a random alloy's are alike. So its bare levels and the values belong to this ordering and ending, and needn't be the alloy's.", "InGaN₂ is a small ordered cell, which stands for a crystal whose mixed atoms are usually disordered. Its gap and band edges may differ from a random one's by a few tenths of an eV.", "Nothing tests how far the two crystals would react in time, or whether this interface could be grown. Other faces, endings or oxygen contents can give very different values."], "caution": "Some of these results are doubtful; see the notes after them.", "substrate": {"formula": "InGaN2", "space_group": "Pmc2_1", "lattice_lengths_A": [3.341, 5.848, 5.45], "face": "(010)", "cells_in_the_ending": 1, "outer_planes_before_relaxing": "InN, GaN at 1.0 Å, GaN at 2.8 Å", "on_the_relaxed_bare_face": "each element's outermost atom lies at a depth of 0.0 Å for N, 0.2 Å for In and 0.8 Å for Ga", "hse06_gap_eV": 1.59, "r2scan_rvv10_gap_without_spin_orbit_coupling_eV": 0.82, "spin_orbit_coupling_included": true, "bare_ionisation_energy_eV": 5.82, "bare_electron_affinity_eV": 4.23}, "film": {"formula": "BiO2", "space_group": "C2/c", "lattice_lengths_A": [12.357, 5.165, 5.562], "face": "(100)", "cells_in_the_ending": 1, "outer_planes_before_relaxing": "Bi, O₂ at 1.1 Å, O₂ at 2.1 Å, Bi₂ at 2.9 Å (the cut goes through a plane of Bi₂, and leaves it partly filled, with Bi)", "on_the_relaxed_bare_face": "each element's outermost atom lies at a depth of 0.0 Å for Bi and 0.5 Å for O", "note": "The lattice lengths are the unstrained crystal's, and the bare levels the strained film's.", "hse06_gap_eV": 2.31, "r2scan_rvv10_gap_without_spin_orbit_coupling_eV": 1.63, "spin_orbit_coupling_included": true, "bare_ionisation_energy_eV": 6.14, "bare_electron_affinity_eV": 3.83}, "fit": "2 cells of BiO₂(100) on 3 of InGaN₂(010), with [001] along [001], in 54.6 Å² and 192 atoms; the film is strained by −2.0% and −3.0% in the plane and +2.4% along its normal", "values": {"valence_offset_eV": -1.25, "conduction_offset_eV": -0.54, "work_of_separation_J_per_m2": 1.06, "shortest_distance_across_A": 2.18, "interface_dipole_eV": -0.94, "alignment": "staggered (type II), with the lower conduction edge in BiO₂ and the higher valence edge in InGaN₂"}, "standard_errors": {}, "definitions": {"valence_offset_eV": "The film's valence edge less the substrate's.", "conduction_offset_eV": "The film's conduction edge less the substrate's.", "work_of_separation_J_per_m2": "The energy to part the interface into two relaxed slabs, with the film still strained.", "shortest_distance_across_A": "The shortest distance between an atom of the substrate and one of the film.", "interface_dipole_eV": "How far joining raises the film's levels against the substrate's, from where a common vacuum level puts them."}, "search": ["the learned potential PET-MAD, with D3's dispersion, relaxed 32 placings of 2 pairs of endings, and has a work of separation of 1.14 J/m² for this one", "InGaN₂ ends, before relaxing and in one cell of its face, in InN, GaN at 1.0 Å, GaN at 2.8 Å", "BiO₂ ends, before relaxing and in one cell of its face, in Bi, O₂ at 1.1 Å, O₂ at 2.1 Å, Bi₂ at 2.9 Å (the cut goes through a plane of Bi₂, and leaves it partly filled, with Bi)", "InGaN₂'s indices are on its ordered cell's axes, and its (010) is the (10-10) face of its parent wurtzite"], "other_endings": ["in the same DFT with InGaN₂ ending in GaN, InN at 1.0 Å, which ranks 0.16 J/m² behind: valence offset −1.56 eV, conduction offset −0.84 eV, dipole −1.99 eV and work of separation 0.95 J/m², with a bare ionisation energy of 6.57 eV for InGaN₂ and O–Ga nearest across (its joined cell's furthest atom, of O, moved 1.84 Å; less sure, for a rearranged joined cell and the start of a reaction or of mixing)"], "bonding": "shortest distance across 2.18 Å (O–In, the film's atom first); contacts within 1.17 times their covalent radii and 0.7 Å of both atoms' shortest: O–In 5.5 per nm² at 2.18–2.26 Å, Bi–N 3.7 per nm² at 2.28–2.49 Å, Bi–Ga 1.8 per nm² at 3.03 Å", "structure": {"cell_A": [[0.0, 5.45, 0.0], [-10.023, 0.0, 0.0], [0.0, 0.0, 60.48]], "symbols": "In N Ga N N Ga N In In N Ga N N Ga N In In N Ga N N Ga N In In N Ga N N Ga N In In N Ga N N Ga N In In N Ga N N Ga N In In N Ga N N Ga N In In N Ga N N Ga N In In N Ga N N Ga N In In N Ga N N Ga N In In N Ga N N Ga N In In N Ga N N Ga N In Bi O O O O Bi Bi O O O O Bi Bi O O O O Bi Bi O O O O Bi Bi O O O O Bi Bi O O O O Bi Bi O O O O Bi Bi O O O O Bi Bi O O O O Bi Bi O O O O Bi Bi O O O O Bi Bi O O O O Bi Bi O O O O Bi Bi O O O O Bi Bi O O O O Bi Bi O O O O Bi", "substrate_atoms": 96, "positions_from_the_learned_potential_A": [[-6.68, 5.25, 7.27], [-6.68, 3.22, 7.04], [-5.01, 2.71, 7.88], [-5.01, 0.78, 8.08], [-5.01, 3.5, 9.73], [-5.01, 5.43, 9.91], [-6.68, 0.57, 10.76], [-6.68, 2.74, 10.8], [-6.68, 5.45, 12.84], [-6.68, 3.28, 12.91], [-5.01, 2.72, 13.82], [-5.01, 0.77, 13.91], [-5.01, 3.5, 15.59], [-5.01, 5.44, 15.69], [-6.68, 0.55, 16.6], [-6.68, 2.72, 16.67], [-6.68, 5.45, 18.69], [-6.68, 3.28, 18.76], [-5.01, 2.72, 19.66], [-5.01, 0.77, 19.76], [-5.01, 3.5, 21.44], [-5.01, 5.44, 21.54], [-6.68, 0.55, 22.45], [-6.68, 2.72, 22.51], [-6.72, 5.45, 24.53], [-6.72, 3.29, 24.57], [-5.0, 2.75, 25.4], [-5.01, 0.82, 25.45], [-4.99, 3.58, 27.08], [-4.99, 0.05, 27.21], [-6.6, 0.61, 28.19], [-6.53, 2.75, 28.32], [-3.34, 5.25, 7.27], [-3.34, 3.22, 7.04], [-1.67, 2.71, 7.88], [-1.67, 0.78, 8.08], [-1.67, 3.5, 9.73], [-1.67, 5.43, 9.91], [-3.34, 0.57, 10.76], [-3.34, 2.74, 10.8], [-3.34, 5.45, 12.84], [-3.34, 3.28, 12.91], [-1.67, 2.72, 13.82], [-1.67, 0.77, 13.91], [-1.67, 3.5, 15.59], [-1.67, 5.44, 15.69], [-3.34, 0.55, 16.6], [-3.34, 2.72, 16.67], [-3.34, 5.45, 18.69], [-3.34, 3.28, 18.76], [-1.67, 2.72, 19.66], [-1.67, 0.77, 19.76], [-1.67, 3.5, 21.44], [-1.67, 5.44, 21.54], [-3.34, 0.55, 22.45], [-3.34, 2.72, 22.51], [-3.31, 5.45, 24.52], [-3.29, 3.29, 24.57], [-1.67, 2.73, 25.58], [-1.68, 0.78, 25.63], [-1.68, 3.49, 27.42], [-1.75, 0.02, 27.43], [-3.44, 0.59, 28.24], [-3.46, 2.73, 28.37], [-0.0, 5.25, 7.27], [-10.02, 3.22, 7.04], [-8.35, 2.71, 7.88], [-8.35, 0.78, 8.08], [-8.35, 3.5, 9.73], [-8.35, 5.43, 9.91], [-10.02, 0.57, 10.76], [-10.02, 2.74, 10.8], [0.0, 5.45, 12.84], [0.0, 3.28, 12.91], [-8.35, 2.72, 13.82], [-8.35, 0.77, 13.91], [-8.35, 3.5, 15.59], [-8.35, 5.44, 15.69], [0.0, 0.55, 16.6], [0.0, 2.72, 16.67], [0.0, 5.45, 18.69], [0.0, 3.28, 18.76], [-8.35, 2.72, 19.66], [-8.35, 0.77, 19.76], [-8.35, 3.5, 21.44], [-8.35, 5.44, 21.54], [0.0, 0.55, 22.45], [0.0, 2.72, 22.51], [-0.0, 0.01, 24.57], [-10.02, 3.28, 24.64], [-8.35, 2.72, 25.56], [-8.36, 0.78, 25.64], [-8.31, 3.5, 27.38], [-8.31, 0.02, 27.46], [-0.01, 0.55, 28.26], [-9.97, 2.69, 28.47], [-2.63, 0.33, 53.44], [-3.55, 2.16, 52.93], [-9.5, 4.97, 52.9], [-2.02, 4.44, 51.75], [-1.26, 1.48, 51.91], [-2.84, 2.62, 51.06], [-0.23, 5.33, 51.01], [-3.66, 0.93, 50.12], [-9.51, 3.58, 50.2], [-2.02, 3.09, 49.2], [-1.08, 0.35, 49.16], [-0.37, 2.23, 48.05], [-2.74, 4.95, 48.05], [-1.1, 4.08, 46.93], [-2.01, 1.36, 46.93], [-9.45, 0.8, 45.9], [-3.68, 3.52, 45.9], [-0.3, 4.55, 45.05], [-2.81, 1.82, 45.05], [-1.17, 2.85, 44.2], [-1.93, 0.13, 44.2], [-9.52, 5.02, 43.17], [-3.61, 2.29, 43.17], [-2.88, 4.15, 42.05], [-0.23, 1.42, 42.05], [-3.61, 0.55, 40.93], [-9.53, 3.28, 40.93], [-1.94, 2.72, 39.9], [-1.18, 5.44, 39.9], [-2.81, 1.02, 39.05], [-0.3, 3.75, 39.05], [-3.68, 4.78, 38.2], [-9.45, 2.05, 38.2], [-2.01, 1.49, 37.17], [-1.1, 4.21, 37.17], [-0.37, 0.62, 36.05], [-2.74, 3.34, 36.05], [-1.02, 2.53, 34.92], [-2.03, 5.23, 34.95], [-9.41, 4.67, 33.74], [-3.61, 2.04, 33.82], [-0.29, 2.96, 33.0], [-2.79, 0.25, 33.08], [-0.98, 1.12, 32.43], [-1.93, 3.95, 32.25], [-9.92, 3.26, 30.52], [-3.4, 0.47, 31.16], [-0.51, 5.36, 30.46], [-7.64, 0.33, 53.44], [-8.56, 2.16, 52.93], [-4.49, 4.97, 52.9], [-7.03, 4.44, 51.75], [-6.28, 1.48, 51.91], [-7.86, 2.62, 51.06], [-5.24, 5.33, 51.01], [-8.68, 0.93, 50.12], [-4.5, 3.58, 50.2], [-7.03, 3.09, 49.2], [-6.09, 0.35, 49.16], [-5.39, 2.23, 48.05], [-7.75, 4.95, 48.05], [-6.11, 4.08, 46.93], [-7.02, 1.36, 46.93], [-4.44, 0.8, 45.9], [-8.69, 3.52, 45.9], [-5.31, 4.55, 45.05], [-7.82, 1.82, 45.05], [-6.19, 2.85, 44.2], [-6.94, 0.13, 44.2], [-4.51, 5.02, 43.17], [-8.62, 2.29, 43.17], [-7.89, 4.15, 42.05], [-5.24, 1.42, 42.05], [-8.62, 0.55, 40.93], [-4.52, 3.28, 40.93], [-6.95, 2.72, 39.9], [-6.19, 5.44, 39.9], [-7.82, 1.02, 39.05], [-5.31, 3.75, 39.05], [-8.69, 4.78, 38.2], [-4.44, 2.05, 38.2], [-7.02, 1.49, 37.17], [-6.12, 4.21, 37.17], [-5.39, 0.62, 36.05], [-7.75, 3.34, 36.05], [-6.1, 2.48, 34.94], [-7.01, 5.2, 34.83], [-4.45, 4.69, 33.88], [-8.5, 2.1, 33.62], [-5.33, 2.97, 33.12], [-7.79, 0.27, 32.92], [-6.02, 1.26, 32.2], [-6.62, 4.14, 31.97], [-5.0, 3.2, 29.84], [-8.55, 0.44, 31.0], [-5.29, 5.42, 30.29]], "relaxed_positions_A": [[-6.68, 5.25, 7.27], [-6.68, 3.22, 7.04], [-5.01, 2.71, 7.88], [-5.01, 0.78, 8.08], [-5.01, 3.5, 9.73], [-5.01, 5.43, 9.91], [-6.68, 0.57, 10.76], [-6.68, 2.74, 10.8], [-6.68, 5.45, 12.84], [-6.68, 3.28, 12.91], [-5.01, 2.72, 13.82], [-5.01, 0.77, 13.91], [-5.01, 3.5, 15.59], [-5.01, 5.44, 15.69], [-6.68, 0.55, 16.6], [-6.68, 2.72, 16.67], [-6.68, 5.45, 18.69], [-6.68, 3.28, 18.76], [-5.01, 2.72, 19.66], [-5.01, 0.77, 19.76], [-5.01, 3.5, 21.44], [-5.01, 5.44, 21.54], [-6.68, 0.55, 22.45], [-6.68, 2.72, 22.51], [-6.73, 5.45, 24.52], [-6.73, 3.28, 24.59], [-5.01, 2.73, 25.4], [-5.02, 0.81, 25.44], [-5.0, 3.54, 27.1], [-5.0, 0.02, 27.17], [-6.59, 0.59, 28.21], [-6.54, 2.73, 28.33], [-3.34, 5.25, 7.27], [-3.34, 3.22, 7.04], [-1.67, 2.71, 7.88], [-1.67, 0.78, 8.08], [-1.67, 3.5, 9.73], [-1.67, 5.43, 9.91], [-3.34, 0.57, 10.76], [-3.34, 2.74, 10.8], [-3.34, 5.45, 12.84], [-3.34, 3.28, 12.91], [-1.67, 2.72, 13.82], [-1.67, 0.77, 13.91], [-1.67, 3.5, 15.59], [-1.67, 5.44, 15.69], [-3.34, 0.55, 16.6], [-3.34, 2.72, 16.67], [-3.34, 5.45, 18.69], [-3.34, 3.28, 18.76], [-1.67, 2.72, 19.66], [-1.67, 0.77, 19.76], [-1.67, 3.5, 21.44], [-1.67, 5.44, 21.54], [-3.34, 0.55, 22.45], [-3.34, 2.72, 22.51], [-3.31, 5.44, 24.51], [-3.29, 3.28, 24.59], [-1.67, 2.71, 25.59], [-1.69, 0.76, 25.65], [-1.68, 3.47, 27.45], [-1.76, -0.01, 27.44], [-3.48, 0.55, 28.27], [-3.47, 2.7, 28.36], [-0.0, 5.25, 7.27], [-10.02, 3.22, 7.04], [-8.35, 2.71, 7.88], [-8.35, 0.78, 8.08], [-8.35, 3.5, 9.73], [-8.35, 5.43, 9.91], [-10.02, 0.57, 10.76], [-10.02, 2.74, 10.8], [0.0, 5.45, 12.84], [0.0, 3.28, 12.91], [-8.35, 2.72, 13.82], [-8.35, 0.77, 13.91], [-8.35, 3.5, 15.59], [-8.35, 5.44, 15.69], [0.0, 0.55, 16.6], [0.0, 2.72, 16.67], [0.0, 5.45, 18.69], [0.0, 3.28, 18.76], [-8.35, 2.72, 19.66], [-8.35, 0.77, 19.76], [-8.35, 3.5, 21.44], [-8.35, 5.44, 21.54], [0.0, 0.55, 22.45], [0.0, 2.72, 22.51], [-0.0, 0.0, 24.57], [-10.03, 3.27, 24.66], [-8.35, 2.71, 25.58], [-8.36, 0.77, 25.67], [-8.31, 3.49, 27.42], [-8.31, 0.0, 27.48], [-0.02, 0.54, 28.28], [-9.98, 2.67, 28.48], [-2.59, 0.37, 53.32], [-3.51, 2.21, 52.81], [-9.47, 5.01, 52.78], [-1.98, 4.48, 51.63], [-1.23, 1.52, 51.79], [-2.81, 2.67, 50.94], [-0.19, 5.38, 50.89], [-3.63, 0.97, 50.0], [-9.48, 3.62, 50.08], [-1.98, 3.13, 49.08], [-1.04, 0.4, 49.04], [-0.34, 2.27, 47.93], [-2.7, 4.99, 47.93], [-1.07, 4.13, 46.81], [-1.98, 1.4, 46.81], [-9.42, 0.84, 45.78], [-3.65, 3.57, 45.78], [-0.27, 4.6, 44.93], [-2.77, 1.87, 44.93], [-1.14, 2.9, 44.08], [-1.9, 0.18, 44.08], [-9.49, 5.06, 43.05], [-3.58, 2.34, 43.05], [-2.85, 4.19, 41.93], [-0.2, 1.47, 41.93], [-3.57, 0.6, 40.81], [-9.49, 3.33, 40.81], [-1.9, 2.76, 39.78], [-1.14, 5.49, 39.78], [-2.77, 1.07, 38.93], [-0.27, 3.79, 38.93], [-3.65, 4.82, 38.08], [-9.42, 2.1, 38.08], [-1.97, 1.54, 37.05], [-1.07, 4.26, 37.05], [-0.34, 0.67, 35.93], [-2.7, 3.39, 35.93], [-1.0, 2.55, 34.83], [-2.0, 5.27, 34.89], [-9.37, 4.64, 33.67], [-3.64, 1.97, 33.87], [-0.26, 2.96, 32.87], [-2.78, 0.27, 33.03], [-0.96, 1.11, 32.41], [-1.98, 3.92, 32.26], [-9.89, 3.25, 30.58], [-3.39, 0.62, 31.15], [-0.52, 5.37, 30.42], [-7.6, 0.37, 53.32], [-8.53, 2.21, 52.81], [-4.46, 5.01, 52.78], [-6.99, 4.48, 51.63], [-6.24, 1.52, 51.79], [-7.82, 2.67, 50.94], [-5.21, 5.38, 50.89], [-8.64, 0.97, 50.0], [-4.47, 3.62, 50.08], [-6.99, 3.13, 49.08], [-6.05, 0.4, 49.04], [-5.35, 2.27, 47.93], [-7.71, 4.99, 47.93], [-6.08, 4.13, 46.81], [-6.99, 1.4, 46.81], [-4.41, 0.84, 45.78], [-8.66, 3.57, 45.78], [-5.28, 4.6, 44.93], [-7.78, 1.87, 44.93], [-6.15, 2.9, 44.08], [-6.91, 0.18, 44.08], [-4.48, 5.06, 43.05], [-8.59, 2.34, 43.05], [-7.86, 4.19, 41.93], [-5.21, 1.47, 41.93], [-8.59, 0.6, 40.81], [-4.48, 3.33, 40.81], [-6.91, 2.76, 39.78], [-6.15, 5.49, 39.78], [-7.78, 1.07, 38.93], [-5.28, 3.79, 38.93], [-8.66, 4.82, 38.08], [-4.4, 2.1, 38.08], [-6.98, 1.54, 37.05], [-6.08, 4.26, 37.05], [-5.35, 0.67, 35.93], [-7.71, 3.39, 35.93], [-6.09, 2.52, 34.83], [-7.0, 5.25, 34.77], [-4.41, 4.66, 33.84], [-8.52, 2.06, 33.58], [-5.28, 2.97, 33.0], [-7.77, 0.27, 32.83], [-6.02, 1.26, 32.09], [-6.66, 4.14, 31.94], [-4.96, 3.21, 29.87], [-8.58, 0.48, 30.95], [-5.22, 5.43, 30.19]], "largest_force_eV_per_A": 0.077}, "notes_on_the_results": {"warnings": ["BiO₂'s bare levels, and so the dipole, are those of its partly filled plane, and may be far from a real surface's. So may the line-up, where the crystals hardly bond.", "The joined cell has rearranged, moving an atom of O in BiO₂ by 1.3 Å, and another search could end elsewhere.", "The crystals have begun to react or mix, and the values include that. These atoms have lost at least half of their shortest bonds to their own crystal, and are bonded to the other: 1 O of BiO₂ (from Bi to In)."]}, "run_times": ["structure search with the learned potential PET-MAD and D3 (192 atoms): 414 s on 16 vCPUs (AMD EPYC).", "r²SCAN+rVV10 potentials and edges of a bulk crystal in our DFT code, 2 runs (8 to 12 atoms): 4 to 20 s each on 16 vCPUs (AMD EPYC).", "HSE06 band edges of a bulk crystal in our DFT code, 2 runs (8 to 12 atoms): 13 to 22 s each on 16 vCPUs (AMD EPYC).", "r²SCAN+rVV10 relaxation of a slab in our DFT code, 5 runs (96 to 192 atoms): 114 to 961 s each on 16 vCPUs (AMD EPYC).", "r²SCAN+rVV10 single point of a slab in our DFT code, 5 runs (96 to 192 atoms): 52 to 253 s each on 16 vCPUs (AMD EPYC, Intel Xeon)."]}